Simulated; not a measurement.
{"formula": "Cs2MnTiTe4", "space_group": "Fddd", "property": "magnetic ground state among collinear orders", "method": {"name": "r²SCAN+rVV10", "program": "dft", "known_error": "On insulators without a U in our tests, it told rightly whether a magnet has a net moment or is an antiferromagnet in 124 of 135, missed measured ordered moments by 0.4 μB on average, and gave an order to 9 of 22 that really have none. Its competing phases and elements may have used any of our builds. Put on one zero, their energies agreed within 0.13 meV per atom in nine of ten, but about one magnetic run in fifty ended in another state."}, "notes": ["The moments are spins alone, and a site's is that within a sphere whose radius is about 0.4 of its atom's shortest bond.", "The values with spin–orbit coupling rest on a further run, with no atom moved and the spins started along c. All the others leave it out.", "Without a U, the gap in r²SCAN+rVV10 of a compound with moments on an open d shell can be several times too narrow."], "caution": "Some of these results are doubtful; see the notes after them.", "values": {"magnetic_order": "ferromagnetic", "kind_of_order_is_decided_in_this_method": false, "net_moment_μB_per_formula_unit": 5.0, "magnetisation_T": 0.18, "site_moments_μB": {"Mn": 4.24, "Ti": 0.28}, "with_spin_orbit": {"sizes_of_spin_moments_μB": {"Mn": 4.24, "Ti": 0.28}, "net_spin_moment_μB_per_formula_unit": 5.0}, "without_it_on_the_same_k_points": {"sizes_of_spin_moments_μB": {"Mn": 4.24, "Ti": 0.28}, "net_spin_moment_μB_per_formula_unit": 5.0}, "list_of_orders": [{"order": "spins opposed in none of the Mn–Mn pairs at 6.46 Å and half at 7.83 Å", "energy_meV_per_magnetic_atom": 0.0}, {"order": "parallel spins", "energy_meV_per_magnetic_atom": 0}, {"order": "spins opposed in none of the Mn–Mn pairs at 6.46 Å and all at 7.83 Å", "energy_meV_per_magnetic_atom": 0.2}, {"order": "spins opposed in all of the Mn–Mn pairs at 6.46 Å and 1/4 at 7.83 Å", "energy_meV_per_magnetic_atom": 9.5}]}, "structure": {"origin_choice": 2, "cell": {"a": 6.457, "b": 14.853, "c": 26.817}, "sites": [["Cs", "16g", 0.125, 0.125, 0.3039], ["Mn", "8a", 0.125, 0.125, 0.125], ["Ti", "8b", 0.125, 0.125, 0.625], ["Te", "32h", 0.1147, 0.2748, 0.8192]], "relaxed_in": "r²SCAN+rVV10", "starting_structure": "a guess, made by putting other elements into another crystal's structure, and relaxing or resizing it with learned potentials"}, "ground_state": {"method": "r²SCAN+rVV10", "program": "dft", "energy_above_hull_meV_per_atom": 12}, "notes_on_the_results": {"notes": ["By their coarse meshes of k-points, the list's energies can be several meV off.", "The magnetic order is undecided, since the lowest states are too close to rank with confidence. One of them has opposed spins and no net moment, and the values are for another.", "This is the lowest state found from five collinear starts. The list's distances and energies, per Mn, are from rougher runs with fewer k-points, on the structure relaxed from parallel spins. With the full k-points, and relaxed only where that promised a gain, the best other state lies within 0.1 meV per Mn of it. The gap depends on the order: in r²SCAN+rVV10 and on the same k-points, another state, with opposed spins and no net moment, has a gap that is 0.15 eV wider. In the rougher runs, an opposed order at +0.2 meV per Mn has a gap in r²SCAN+rVV10 that is 0.21 eV wider than parallel spins'. The list leaves out further states, from +9.9 up."]}}